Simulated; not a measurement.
{"formula": "SrPdAl9", "space_group": "P6_3/mmc", "property": "plasma frequency and Fermi velocity", "method": {"name": "r²SCAN", "program": "The DFT code and BoltzTraP2 26.3.1", "known_error": "In our tests on 28 metals, its plasma frequencies missed the measured ones by 13% in the median and were mostly too high, most of all in the magnets Fe and FeSn, at 1.7 and 2.6 times the measured."}, "notes": ["BoltzTraP2 interpolated the bands from 114 irreducible k-points. The sums over the Fermi surface are at 300 K, without spin–orbit coupling. The plasma frequency is Drude's, unscreened. All electrons are taken to have one mean free path λ, which isn't calculated. Correlations that make electrons heavier are left out."], "values": {"plasma_frequency_eV": 4.22, "rms_fermi_velocity_1e5_m_per_s": 6.92, "resistivity_times_mean_free_path_1e-16_ohm_m2": 19.9, "lowest_plasma_frequency_eV": 3.89, "highest_plasma_frequency_eV": 4.37, "resistivity_times_mean_free_path_along_best_axis_1e-16_ohm_m2": 18.4, "resistivity_times_mean_free_path_along_worst_axis_1e-16_ohm_m2": 23.9}, "structure": {"cell": {"a": 7.617, "c": 8.204}, "sites": [["Sr", "2b", 0, 0, 0.25], ["Pd", "2c", "1/3", "2/3", 0.25], ["Al", "6h", 0.528, 0.056, 0.25], ["Al", "12k", 0.2085, 0.417, 0.0085]], "relaxed_in": "r²SCAN", "starting_structure": "a guess, made by putting other elements into a known structure and scaling its cell"}, "ground_state": {"method": "r²SCAN", "program": "dft", "energy_above_hull_meV_per_atom": 15, "magnetic_order": "none"}, "notes_on_the_results": {"notes": ["The plasma frequency is 4.37 eV in the ab plane and 3.89 along c, with a root mean square of 4.22. On their own k-mesh, these sums have 0.27 states per eV and atom at the Fermi level.", "The resistivity times λ is 18.4 × 10⁻¹⁶ Ω m² in the ab plane and 23.9 along c, with a harmonic mean of 19.9."]}, "run_times": {"this_property": ["r²SCAN single point with band energies, 5 runs (22 atoms, 5×5×5 k-mesh): from 8 s (bands at 28 k-points) to 25 s (bands at 320 k-points) on 16 vCPUs (AMD EPYC), summing to 77 s.", "BoltzTraP2, band interpolation and Boltzmann transport, 3 runs (22 atoms, 11 bands): from 6 s (28 irreducible k-points) to 7 s (114 irreducible k-points) on 4 vCPUs (AMD EPYC), summing to 19 s.", "Together these used 22 vCPU-minutes."]}}